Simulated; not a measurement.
{"formula": "Ba5BiAs2", "space_group": "I4/mcm", "property": "a calculation that gave no result", "of": {"calculation": "magnetocrystalline anisotropy", "settings": {"functional": "r2SCAN", "self-consistent": false}}, "method": {"name": "magnetocrystalline anisotropy, for the crystal as relaxed in r²SCAN+rVV10", "program": "dft"}, "notes": ["The remaining notes are on the crystal's structure and ground state.", "r²SCAN+rVV10 can give a metal moments that are too large, or that the real one lacks, and can choose the wrong order."], "caution": "The crystal's structure or ground state is in some doubt; see the notes after the results.", "structure": {"cell": {"a": 9.038, "c": 15.481}, "sites": [["Ba", "4c", 0, 0, 0], ["Ba", "16l", 0.152, 0.652, 0.1338], ["Bi", "4a", 0, 0, 0.25], ["As", "8h", 0.3443, 0.8443, 0]], "relaxed_in": "r²SCAN+rVV10", "starting_structure": "a guess, made by putting other elements into another crystal's structure, and relaxing or resizing it with learned potentials"}, "ground_state": {"method": "r²SCAN+rVV10", "program": "dft", "energy_above_hull_meV_per_atom": 0, "magnetic_order": "ferromagnetic", "kind_of_order_is_decided_in_this_method": false}, "notes_on_the_results": {"notes": ["The anisotropy is not settled, since in r²SCAN the moments shrink to 0.05 μB or less, from 0.05 in the ground state.", "The remaining notes are on the crystal's structure and ground state.", "The magnetic order is undecided, since a rougher run with opposed spins, which are slight within the atomic spheres, ended near or below parallel spins and wasn't followed up.", "The ground state's bands, in r²SCAN+rVV10, touch or overlap only slightly, and that functional can close a real gap."]}, "run_times": {"this_calculation": ["r²SCAN single point with force-theorem magnetic anisotropy, stopped by an error (16 atoms, 3×3×3 k-mesh, spin-polarised): 39 s on 16 vCPUs (AMD EPYC).", "r²SCAN single point (16 atoms, 3×3×3 k-mesh, spin-polarised): 21 s on 4 vCPUs (AMD EPYC).", "Together these used 12 vCPU-minutes."]}}